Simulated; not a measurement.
{"formula": "Ba7Ag(BO3)6", "space_group": "P-1", "property": "Bader charges", "method": {"name": "r²SCAN, with Bader's analysis of the density", "program": "our DFT code", "known_error": "In our tests on over 100 crystals, our DFT code's and VASP's mean charges of an element differed by 0.01 e in the median, and by about 0.3 e at most, in perchlorates, where our DFT code's match a calculation with all the electrons."}, "notes": ["Sites are numbered by element in the order of the structure's list, and are given only where an element's atoms differ by 0.05 e or more.", "A Bader charge is not an oxidation state: in a salt it's usually smaller, and in an alloy it also counts how the atoms share the space.", "Our own script averages the atoms' charges, and gives any maximum of the density on a bond between two like atoms of a non-metal or metalloid to those atoms.", "The remaining notes are on the crystal's structure and ground state.", "r²SCAN can choose the wrong magnetic order, or give one to a crystal that really has none."], "caution": "The crystal's structure or ground state is in some doubt; see the notes after the results.", "values": {"mean_charges_e": {"Ag": 1.22, "Ba": 1.64, "B": 2.39, "O": -1.5}, "charges_of_unlike_sites_e": {"O1": -1.36, "O2": -1.55, "O3": -1.42, "O4": -1.57, "O5": -1.35, "O6": -1.6, "O7": -1.52, "O8": -1.55, "O9": -1.6}, "mean_basin_volumes_Å3": {"Ag": 14.2, "Ba": 24.1, "B": 1.6, "O": 16.0}}, "structure": {"cell": {"a": 8.102, "b": 8.13, "c": 8.47, "alpha": 106.38, "beta": 105.25, "gamma": 105.46}, "sites": [["Ag", "1a", 0, 0, 0], ["Ba", "1h", 0.5, 0.5, 0.5], ["Ba", "2i", 0.1569, 0.7754, 0.6682], ["Ba", "2i", 0.2338, 0.3409, 0.8431], ["Ba", "2i", 0.3282, 0.8418, 0.2296], ["B", "2i", 0.1198, 0.4371, 0.1904], ["B", "2i", 0.1933, 0.1127, 0.4607], ["B", "2i", 0.4373, 0.1906, 0.1085], ["O", "2i", 0.0147, 0.7389, 0.9265], ["O", "2i", 0.0562, 0.5484, 0.2925], ["O", "2i", 0.0694, 0.9767, 0.3009], ["O", "2i", 0.1942, 0.2885, 0.5082], ["O", "2i", 0.258, 0.0793, 0.9816], ["O", "2i", 0.2933, 0.4922, 0.19], ["O", "2i", 0.3107, 0.0626, 0.5702], ["O", "2i", 0.4476, 0.7167, 0.9565], ["O", "2i", 0.4905, 0.1916, 0.275]], "relaxed_in": "r²SCAN", "starting_structure": "a guess, made by putting other elements into another crystal's structure, and relaxing or resizing it with learned potentials"}, "ground_state": {"method": "r²SCAN", "program": "our DFT code", "energy_above_hull_meV_per_atom": 12, "magnetic_order": "ferromagnetic", "kind_of_order_is_decided_in_this_method": false}, "notes_on_the_results": {"notes": ["The remaining notes are on the crystal's structure and ground state.", "The crystal's relaxation began in space group R-3 with 32 atoms in the primitive cell, and didn't keep that symmetry.", "The magnetic order is undecided, since the lowest states are too close to rank with confidence.", "In r²SCAN, a gap as narrow as this crystal's is often half the real one, or less."]}, "run_times": {"this_property": ["Our DFT code, r²SCAN single point with Bader charges (32 atoms, 96 k-points, spin-polarised): 86 s on 16 vCPUs (AMD EPYC)."]}}